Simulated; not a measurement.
{"material": "P6₃/mmc Tm(10-10) on Fm-3m MnSe(100)", "family": "metals on semiconductors and insulators", "design": {"substrate": "MnSe", "film": "Tm", "fit": 1}, "method": "Our DFT code. r²SCAN+rVV10 with PAW at 480 eV and a dipole correction, on two stoichiometric slabs that meet at one interface, in vacuum. A metal's slab is about 12 Å thick, and another's about 18 to 22 Å, or less in the densest crystals. The learned potential PET-MAD, with D3, thins the strained film, relaxes each slab's far face, and searches the placings of a few stored endings. It moves a magnetic metal, and some other magnets, only as a whole, and those thin as a usual metal does. For up to three pairs of endings, DFT then relaxes up to 6 Å on each side of the interface, with the rest of the film rigid, and the same atoms of each slab alone. The values are those of the pair with the highest work of separation less the cost of its two cuts, which is the potential's less what the bare slabs gain in DFT. Band edges are the unstrained bulk crystals' in HSE06, plus spin–orbit shifts from r²SCAN in VASP where an element is as heavy as Cu (in a magnet, only with Se, Br, Te or I). They are lined up by the atoms' potentials in each slab's middle, and followed to the interface along any field there. Where a metal's carriers enter r²SCAN's own bands, they are read just behind the relaxed atoms. The crystals were relaxed once beforehand in VASP's r²SCAN+rVV10, and PET-MAD ranked their faces.", "check_against_measurements": {"summary": "The barriers were compared with published measurements on 249 pairs, whatever face was measured and with a pair's two barriers related by its measured gap, and were 0.45 eV off for electrons and 0.53 for holes (root mean square), with the largest misses on wide gaps. Their differences between two substrates under one metal beat predicting none, though for electrons only narrowly without the gaps of over 5 eV, but those between two metals on one substrate didn't: they were 0.44 eV off against 0.38, though 70% of those measured at 0.2 eV or more had the right sign. The works were compared with those of 62 pairs, mostly from liquid drops on ceramics or glass and then raised by 28% (the median by which the solid metals' calculated surface energies exceed their liquids' measured surface tensions), and were 0.76 J/m² too high on average, most of all on nitrides, SiC and diamond, and their differences were worse than predicting none (1.04 against 0.54 J/m²). The dipole is unchecked. Where two metals' barriers were calculated to differ by 0.65 eV or more, the measured difference was typically a third of that, so a ranking of metals is the calculation's, and may not hold in real contacts. The 25 electron barriers that were calculated at 0.6 eV or less, with 1.5 eV or more for holes, were 0.5 eV too low on average. About a fifth of the library was added after this comparison: most of its magnets, ordered alloys and semimetals, every crystal of over 24 atoms, and those with Pr, Nd or a noble gas. Eleven electron barriers with those metals, seven of them Cr's, were then 0.77 eV off, or 0.43 without Cr on BN, which was 2.2 eV too low. Three more were stopped unfinished.", "properties": {"electron barrier": {"bar": "missed, with an error in a change of substrate of 0.63 eV, against a bar of 0.40 and 1.31 for predicting no change", "least_change_taken_as_resolved": "0.65 eV"}, "hole barrier": {"bar": "missed, with an error in a change of substrate of 0.80 eV, against a bar of 0.40 and 1.71 for predicting no change", "least_change_taken_as_resolved": "0.8 eV"}}, "failed": {"a barrier's change between two metals on one substrate": "an error of 0.44 eV, against a bar of 0.40 and 0.38 for predicting no change", "work of separation": "an error in a change of 1.04 J/m², against a bar of 0.45 and 0.54 for predicting no change"}}, "known_limit": "Against measurements of liquid metals on crystals with a gap, this method's works of separation did worse than predicting no change. They are those of ideal, clean faces, and can be many times the measured ones, above all on diamond, SiC and nitrides. Where our DFT code holds a lanthanide's 4f shell in the core, it uses pslibrary's PAW files with an added f projector. That projector was set by agreement with VASP, so a repeat in VASP isn't wholly independent. Our DFT code often warns that a k-mesh, which is shifted off Γ, lacks the crystal's symmetry. For 107 bulk crystals with that warning, the HSE06 gaps were within 0.1 eV of VASP's. Its effect on the slabs is untested.", "no_result": "The electrons did not reach self-consistency.", "run_times": ["structure search with the learned potential PET-MAD and D3 (192 atoms): 217 s on 16 vCPUs (AMD EPYC).", "r²SCAN+rVV10 potentials and edges of a bulk crystal in our DFT code (4 atoms): 10 s on 16 vCPUs (AMD EPYC).", "HSE06 band edges of a bulk crystal in our DFT code (4 atoms): 18 s on 16 vCPUs (AMD EPYC).", "r²SCAN+rVV10 relaxation of a slab in our DFT code, 2 runs (48 to 144 atoms): 105 to 601 s each on 16 vCPUs (AMD EPYC).", "r²SCAN+rVV10 single point of a slab in our DFT code, 2 runs (48 to 144 atoms): 22 to 247 s each on 16 vCPUs (AMD EPYC)."]}